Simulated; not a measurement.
{"formula": "Cs2NaVSe4", "space_group": "P2_1/m", "property": "orbital make-up of the electronic states", "method": {"name": "r²SCAN+rVV10, with Löwdin's projections of the states", "program": "our DFT code", "known_error": "In our tests on 61 crystals, our DFT code and VASP agreed within 0.05 eV on a centre and 1 point on a share nine times in ten, but another choice of orbitals often changes a share by 10 to 60% of itself, and typically moves a centre by 0.1 eV, or by 0.3 for an early metal's d and 0.7 for a metal's p."}, "notes": ["Our DFT code projects the states on free atoms' orbitals, made orthogonal by Löwdin's method, and our own script averages over energy, so counts and shares are approximate.", "A shell's centre is the mean energy of the middle 80% of its filled states, over all its element's atoms, and its marks are the means around their 10% and 90% points. Its count includes its share of the bonds, so a formally empty shell has one too.", "Energies are from the valence-band top, and states are counted down to −17 eV. A shell may have gaps between its marks, so its centre is a mean and needn't be a level. Weight in a distant band can pull a mark far out, and the centre too.", "The shares of the highest filled and the lowest empty state are means over any states that are degenerate with them. Those within 0.3 eV can differ, since a flatter band nearby can outweigh that state.", "The rest of the states lies in shells that aren't named, such as most elements' outer s, or in no orbital, as between the atoms. Most metals' empty p shells aren't projected on, so their neighbours' counts and shares take in part of that weight.", "The empty d shell of Cs isn't projected on, so the other atoms' shares take in part of that weight.", "These states are calculated without spin–orbit coupling, which would split Cs 5p and Se 4p.", "The remaining notes are on the crystal's structure and ground state.", "The gap in r²SCAN+rVV10 is typically 20 to 30% too narrow, by our tests."], "structure": {"cell": {"a": 7.244, "b": 7.375, "c": 10.017, "beta": 89.72}, "sites": [["Cs", "2e", 0.1039, 0.25, 0.166], ["Cs", "2e", 0.6959, 0.25, 0.5131], ["Na", "2e", 0.5906, 0.25, 0.9665], ["V", "2e", 0.2193, 0.25, 0.7392], ["Se", "2e", 0.1951, 0.25, 0.515], ["Se", "2e", 0.9313, 0.25, 0.8287], ["Se", "4f", 0.3776, -0.0023, 0.8046]], "relaxed_in": "r²SCAN+rVV10", "starting_structure": "a guess, made by putting other elements into another crystal's structure, and relaxing or resizing it with learned potentials"}, "values": {"filled_shells": {"Cs 5p": {"electrons_per_atom": 6.0, "centre_eV": -7.85, "lower_mark_eV": -8.1, "upper_mark_eV": -7.6}, "V 3d": {"electrons_per_atom": 3.7, "centre_eV": -2.09, "lower_mark_eV": null, "upper_mark_eV": -1.7}, "Se 4p": {"electrons_per_atom": 4.8, "centre_eV": -1.63, "lower_mark_eV": -2.8, "upper_mark_eV": -0.3}}, "shares_within_0.3_eV_of_the_valence_band_top_percent": {"Se 4p": 97, "V 3d": 1, "the rest": 2}, "shares_within_0.3_eV_of_the_conduction_band_bottom_percent": {"V 3d": 68, "Se 4p": 25, "the rest": 7}, "shares_of_the_highest_filled_state_percent": {"Se 4p": 98, "V 3d": 1, "the rest": 1}, "shares_of_the_lowest_empty_state_percent": {"V 3d": 71, "Se 4p": 19, "the rest": 10}}, "ground_state": {"method": "r²SCAN+rVV10", "program": "our DFT code", "energy_above_hull_meV_per_atom": 0, "magnetic_order": "none"}, "notes_on_the_results": {"notes": ["Part of V 3d lies far down, among the s bands, which pull its lower mark down to −4.3 eV, so that isn't given as a value.", "The highest energy at which Cs 5p holds most of the states is −7.50 eV, and the next band begins 4.15 eV above that."]}, "run_times": {"this_property": ["Our DFT code, r²SCAN+rVV10 single point with density of states (16 atoms, 48 k-points, 384-point k-mesh for the density of states): 85 s on 16 vCPUs (Intel Xeon)."]}}